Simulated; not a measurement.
{"material": "R-3m GeSb₂Te₄(0001) on P-3m1 Bi₄GeTe₇(0001)", "family": "junctions of semiconductors and insulators", "design": {"substrate": "Bi4GeTe7", "film": "GeSb2Te4", "fit": 1}, "method": "Our DFT code. r²SCAN+rVV10 with PAW at 480 eV and a dipole correction, on two stoichiometric slabs that meet at one interface, in vacuum. A metal's slab is about 12 Å thick, and another's about 18 to 22 Å, or less in the densest crystals. The learned potential PET-MAD, with D3, thins the strained film, relaxes each slab's far face, and searches the placings of a few stored endings. It moves a magnetic metal, and some other magnets, only as a whole, and those thin as a usual metal does. For up to three pairs of endings, DFT then relaxes up to 6 Å on each side of the interface, with the rest of the film rigid, and the same atoms of each slab alone. The values are those of the pair with the highest work of separation less the cost of its two cuts, which is the potential's less what the bare slabs gain in DFT. Band edges are the unstrained bulk crystals' in HSE06, plus spin–orbit shifts from r²SCAN in VASP where an element is as heavy as Cu (in a magnet, only with Se, Br, Te or I). They are lined up by the atoms' potentials in each slab's middle, and followed to the interface along any field there. Where a metal's carriers enter r²SCAN's own bands, they are read just behind the relaxed atoms. The crystals were relaxed once beforehand in VASP's r²SCAN+rVV10, and PET-MAD ranked their faces.", "check_against_measurements": {"summary": "The valence offsets were compared with published measurements on 103 pairs, whatever face was measured, and the conduction offsets on 40, many of them derived from measured gaps. They were 0.91 and 0.93 eV off (root mean square). Half of the valence offsets were within 0.38 eV, but 19 missed by over 1 eV, and the worst by 3.9 eV. Sorted afterwards, those with a face that is said to be made neutral by a partly filled plane, or with a warning of a field, did no better than predicting no change, and those with a gap of over 6 eV were about 1.2 eV off. The work and the dipole are unchecked. About a fifth of the library was added after this comparison: most of its magnets, ordered alloys and semimetals, every crystal of over 24 atoms, and those with Pr, Nd or a noble gas.", "properties": {"valence offset": {"bar": "missed, with a mean error in a change of 0.92 eV, against a bar of 0.35 and 1.76 for predicting no change", "least_change_taken_as_resolved": "0.95 eV"}, "conduction offset": {"bar": "missed, with a mean error in a change of 0.70 eV, against a bar of 0.35 and 1.42 for predicting no change", "least_change_taken_as_resolved": "0.95 eV"}}}, "known_limit": "Our DFT code often warns that a k-mesh, which is shifted off Γ, lacks the crystal's symmetry. For 107 bulk crystals with that warning, the HSE06 gaps were within 0.1 eV of VASP's. Its effect on the slabs is untested.", "no_result": "The band edges of bulk Bi₄GeTe₇ couldn't be calculated, so no DFT was run on the interface. The electrons did not reach self-consistency.", "run_times": ["structure search with the learned potential PET-MAD and D3 (26 atoms): 57 s on 16 vCPUs (AMD EPYC).", "r²SCAN+rVV10 potentials and edges of a bulk crystal in our DFT code, 2 runs (7 to 12 atoms): 7 to 18 s each on 16 vCPUs (AMD EPYC, Intel Xeon).", "HSE06 band edges of a bulk crystal in our DFT code, 2 runs (7 to 12 atoms): 29 to 31 s each on 16 vCPUs (AMD EPYC)."]}